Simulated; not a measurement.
{"material": "F-43m SiC(110) on P4₂/m PdS(001)", "family": "junctions of semiconductors and insulators", "design": {"substrate": "PdS", "film": "SiC", "fit": 1}, "method": "One abrupt interface between two stoichiometric slabs in vacuum, at 0 K, with the film strained to the substrate. Each crystal was relaxed beforehand in r²SCAN+rVV10 in VASP. The learned potential PET-MAD ranked its faces and endings, and with D3 chose the arrangement, and but for a ferromagnet set the film's thinning and inner displacements and each slab's far face, which DFT holds as they are. r²SCAN+rVV10 in our DFT code (PAW, 480 eV, dipole correction) relaxed up to 6 Å on each side of the interface, and the same atoms of each slab alone, for up to three pairs of endings. The values are those of the pair with the highest work of separation less what its two cuts cost in the potential. Band edges are those of the unstrained bulk crystals in HSE06, plus any spin–orbit shift from r²SCAN in VASP, lined up by the atoms' potentials in each slab's middle, and followed to the interface along any field there.", "check_against_measurements": {"summary": "The valence offsets were compared with published measurements on 103 pairs, whatever face was measured, and the conduction offsets on 40, many of them derived from measured gaps. They were 0.91 and 0.93 eV off (root mean square). Half of the valence offsets were within 0.38 eV, but 19 missed by over 1 eV, and the worst by 3.9 eV. Sorted afterwards, those with a face that is said to be made neutral by a partly filled plane, or with a warning of a field, did no better than predicting no change, and those with a gap of over 6 eV were about 1.2 eV off. The work and the dipole are unchecked. About a fifth of the library was added after this comparison: most of its magnets, ordered alloys and semimetals, every crystal of over 24 atoms, and those with Pr, Nd or a noble gas.", "properties": {"valence offset": {"bar": "missed, with a mean error in a change of 0.92 eV, against a bar of 0.35 and 1.76 for predicting no change", "least_change_taken_as_resolved": "0.95 eV"}, "conduction offset": {"bar": "missed, with a mean error in a change of 0.70 eV, against a bar of 0.35 and 1.42 for predicting no change", "least_change_taken_as_resolved": "0.95 eV"}}}, "known_limit": "Our DFT code often warns that a k-mesh, which is shifted off Γ, lacks the crystal's symmetry. For 107 bulk crystals with that warning, the HSE06 gaps were within 0.1 eV of VASP's. Its effect on the slabs is untested.", "warnings": ["PdS's bare levels, and so the dipole, are those of its partly filled plane, and may be far from a real surface's.", "Nothing tests whether the two crystals would react, or whether this interface could be grown. Other faces, endings or oxygen contents can give very different values."], "caution": "Some of these results are doubtful; see the notes after them.", "substrate": {"formula": "PdS", "space_group": "P4_2/m", "lattice_lengths_A": [6.448, 6.448, 6.615], "face": "(001)", "cells_in_the_ending": 2, "outer_planes_before_relaxing": "Pd₃, Pd₂S₈ at 1.7 Å", "hse06_gap_eV": 0.88, "spin_orbit_coupling_included": true, "bare_ionisation_energy_eV": 6.26, "bare_electron_affinity_eV": 5.38}, "film": {"formula": "SiC", "space_group": "F-43m", "lattice_lengths_A": [4.35, 4.35, 4.35], "face": "(110)", "cells_in_the_ending": 1, "outer_planes_before_relaxing": "SiC, SiC at 1.5 Å", "hse06_gap_eV": 2.22, "spin_orbit_coupling_included": false, "bare_ionisation_energy_eV": 6.88, "bare_electron_affinity_eV": 4.65}, "fit": "6 cells of SiC(110) on 2 of PdS(001), with [001] along [110], in 83.1 Å² and 256 atoms; the film is strained by +4.8% and −1.2% in the plane and −1.0% along its normal", "values": {"valence_offset_eV": -0.41, "conduction_offset_eV": 0.93, "work_of_separation_J_per_m2": 1.76, "shortest_distance_across_A": 2.08, "interface_dipole_eV": 0.21, "alignment": "straddling (type I), with the lower conduction edge in PdS and the higher valence edge in PdS"}, "standard_errors": {}, "definitions": {"valence_offset_eV": "The film's valence edge less the substrate's.", "conduction_offset_eV": "The film's conduction edge less the substrate's.", "work_of_separation_J_per_m2": "The energy to part the interface into two relaxed slabs, with the film still strained.", "shortest_distance_across_A": "The shortest distance between an atom of the substrate and one of the film.", "interface_dipole_eV": "How far joining raises the film's levels against the substrate's, from where a common vacuum level puts them."}, "search": ["the learned potential PET-MAD, with D3's dispersion, relaxed 32 placings, and has a work of separation of 1.84 J/m² for this one", "PdS(001) is made neutral by a partly filled outer plane, and ends, before relaxing and in 2 cells of its face, in Pd₃, Pd₂S₈ at 1.7 Å", "SiC ends, before relaxing and in one cell of its face, in SiC, SiC at 1.5 Å"], "other_endings": [], "bonding": "shortest distance across 2.08 Å (C–Pd, the film's atom first); contacts within 1.17 times their covalent radii and 0.7 Å of both atoms' shortest: C–Pd 7.2 per nm² at 2.08–2.37 Å, Si–S 3.6 per nm² at 2.24–2.50 Å, Si–Pd 4.8 per nm² at 2.42–2.70 Å", "structure": {"cell_A": [[6.448, 6.448, 0.0], [-6.448, 6.448, 0.0], [0.0, 0.0, 53.76]], "symbols": "Pd Pd Pd S S S S Pd Pd S S S S Pd Pd Pd Pd Pd Pd S S S S Pd Pd S S S S Pd Pd Pd Pd Pd Pd S S S S Pd Pd S S S S Pd Pd Pd Pd Pd Pd S S S S Pd Pd S S S S Pd Pd Pd Pd Pd Pd S S S S Pd Pd S S S S Pd Pd Pd Pd Pd Pd S S S S Pd Pd S S S S Pd Pd Pd Pd Pd Pd S S S S Pd Pd S S S S Pd Pd Pd Si C Si C Si C Si C Si C Si C Si C Si C Si C Si C Si C Si C Si C Si C Si C Si C Si C Si C Si C Si C Si C Si C Si C Si C Si C Si C Si C Si C Si C Si C Si C Si C Si C Si C Si C Si C Si C Si C Si C Si C Si C Si C Si C Si C Si C Si C Si C Si C Si C Si C Si C Si C Si C Si C Si C Si C Si C Si C Si C Si C Si C Si C Si C Si C Si C Si C Si C Si C Si C Si C Si C Si C", "substrate_atoms": 112, "positions_from_the_learned_potential_A": [[3.25, 3.26, 7.27], [-2.42, 5.81, 6.91], [-3.04, 3.17, 7.33], [2.31, 5.37, 7.5], [-1.88, 7.77, 7.78], [-4.46, 5.19, 7.63], [4.33, 7.51, 7.6], [-0.01, 0.05, 7.73], [0.21, 6.35, 7.66], [1.32, 1.99, 7.89], [-1.2, 10.93, 7.89], [1.33, 8.43, 7.89], [-0.84, 4.19, 7.34], [0.03, 9.65, 9.41], [3.51, 4.94, 9.47], [-3.45, 8.02, 9.53], [0.0, 3.24, 9.33], [-3.1, 4.89, 9.51], [3.01, 7.95, 9.5], [-1.2, 10.89, 10.97], [1.19, 2.03, 10.95], [-1.25, 4.44, 10.9], [1.23, 8.42, 10.98], [-6.44, 6.45, 11.14], [-0.01, 6.42, 11.11], [-1.98, 7.68, 11.29], [1.99, 5.21, 11.25], [4.48, 7.67, 11.28], [-4.46, 5.21, 11.3], [3.22, 6.45, 12.77], [1.66, 3.43, 12.77], [-1.66, 9.47, 12.77], [-3.22, 6.45, 12.77], [1.66, 9.87, 12.77], [-1.66, 3.02, 12.77], [1.98, 5.2, 14.29], [-1.98, 7.69, 14.29], [-4.46, 5.2, 14.29], [4.46, 7.69, 14.29], [0.0, 0.0, 14.43], [0.0, 6.45, 14.43], [1.25, 1.98, 14.57], [-1.25, 10.91, 14.57], [1.25, 8.43, 14.57], [-1.25, 4.46, 14.57], [-0.0, 9.67, 16.08], [3.43, 4.79, 16.08], [-3.43, 8.11, 16.08], [0.0, 3.22, 16.08], [-3.02, 4.79, 16.08], [3.02, 8.11, 16.08], [-1.25, 10.91, 17.6], [1.25, 1.98, 17.6], [-1.25, 4.46, 17.6], [1.25, 8.43, 17.6], [0.0, 0.0, 17.74], [0.0, 6.45, 17.74], [-1.98, 7.69, 17.88], [1.98, 5.2, 17.88], [4.46, 7.69, 17.88], [-4.46, 5.2, 17.88], [3.22, 6.45, 19.39], [1.66, 3.43, 19.39], [-1.66, 9.47, 19.39], [-3.22, 6.45, 19.39], [1.66, 9.87, 19.39], [-1.66, 3.02, 19.39], [1.98, 5.2, 20.91], [-1.98, 7.69, 20.91], [-4.46, 5.2, 20.91], [4.46, 7.69, 20.91], [0.0, 0.0, 21.04], [0.0, 6.45, 21.04], [1.25, 1.98, 21.18], [-1.25, 10.91, 21.18], [1.25, 8.43, 21.18], [-1.25, 4.46, 21.18], [-0.0, 9.67, 22.7], [3.43, 4.79, 22.7], [-3.43, 8.11, 22.7], [0.0, 3.22, 22.7], [-3.02, 4.79, 22.7], [3.02, 8.11, 22.7], [-1.26, 10.88, 24.26], [1.22, 1.9, 24.11], [-1.27, 4.44, 24.27], [1.24, 8.46, 24.26], [0.01, 12.84, 24.35], [-0.04, 6.48, 24.3], [-2.0, 7.71, 24.52], [1.92, 5.23, 24.36], [4.5, 7.7, 24.47], [-4.46, 5.15, 24.54], [3.23, 6.37, 25.87], [1.48, 3.43, 25.76], [-1.62, 9.42, 26.09], [-3.16, 6.36, 26.03], [1.63, 9.87, 26.16], [-1.65, 2.91, 26.11], [1.83, 5.2, 27.21], [-1.85, 7.58, 27.46], [-4.32, 5.22, 27.69], [4.47, 7.43, 27.44], [-0.0, 12.72, 28.0], [0.07, 6.45, 28.14], [1.15, 1.79, 27.4], [-1.27, 10.85, 28.44], [1.13, 8.57, 28.09], [-1.17, 4.38, 28.27], [-3.45, 8.4, 28.76], [1.03, 3.53, 28.93], [3.22, 8.4, 29.06], [-0.17, 11.5, 46.62], [4.6, 5.52, 46.85], [3.75, 4.67, 45.44], [-5.63, 6.04, 45.41], [-0.01, 11.66, 43.84], [4.56, 5.48, 43.86], [3.76, 4.68, 42.34], [-5.65, 6.02, 42.34], [-0.01, 11.66, 40.82], [4.56, 5.48, 40.82], [3.75, 4.67, 39.3], [-5.65, 6.02, 39.3], [-0.01, 11.66, 37.78], [4.56, 5.48, 37.78], [3.75, 4.67, 36.26], [-5.65, 6.02, 36.26], [-0.01, 11.66, 34.72], [4.56, 5.48, 34.73], [3.75, 4.67, 33.21], [-5.65, 6.02, 33.18], [-0.02, 11.7, 31.62], [4.57, 5.49, 31.66], [3.78, 4.52, 30.22], [-5.68, 6.19, 30.17], [-3.39, 8.28, 46.62], [1.38, 2.3, 46.85], [0.53, 1.45, 45.44], [-2.4, 9.26, 45.41], [-3.23, 8.43, 43.84], [1.33, 2.25, 43.86], [0.53, 1.45, 42.34], [-2.42, 9.25, 42.34], [-3.23, 8.44, 40.82], [1.33, 2.26, 40.82], [0.53, 1.45, 39.3], [-2.43, 9.24, 39.3], [-3.23, 8.44, 37.78], [1.33, 2.26, 37.78], [0.53, 1.45, 36.26], [-2.43, 9.24, 36.26], [-3.23, 8.43, 34.74], [1.34, 2.26, 34.76], [0.53, 1.45, 33.25], [-2.44, 9.23, 33.23], [-3.26, 8.37, 31.71], [1.33, 2.28, 31.76], [0.42, 1.57, 30.25], [-2.36, 9.16, 30.33], [1.98, 9.35, 46.62], [0.3, 9.82, 46.85], [-0.54, 8.97, 45.44], [-3.48, 3.89, 45.41], [2.14, 9.51, 43.84], [0.26, 9.78, 43.86], [-0.54, 8.98, 42.34], [-3.5, 3.87, 42.34], [2.14, 9.51, 40.82], [0.26, 9.78, 40.82], [-0.55, 8.97, 39.3], [-3.5, 3.87, 39.3], [2.14, 9.51, 37.78], [0.26, 9.78, 37.78], [-0.55, 8.97, 36.26], [-3.5, 3.87, 36.26], [2.14, 9.51, 34.75], [0.26, 9.78, 34.72], [-0.56, 8.99, 33.18], [-3.5, 3.86, 33.26], [2.13, 9.5, 31.75], [0.28, 9.82, 31.63], [-0.54, 8.97, 30.14], [-3.49, 3.83, 30.34], [-1.24, 6.13, 46.62], [-2.92, 6.6, 46.85], [-3.77, 5.75, 45.44], [-0.25, 7.11, 45.41], [-1.08, 6.28, 43.84], [-2.97, 6.55, 43.86], [-3.77, 5.75, 42.34], [-0.27, 7.1, 42.34], [-1.08, 6.29, 40.82], [-2.96, 6.56, 40.82], [-3.77, 5.75, 39.3], [-0.28, 7.09, 39.3], [-1.08, 6.29, 37.78], [-2.96, 6.56, 37.78], [-3.77, 5.75, 36.26], [-0.28, 7.09, 36.26], [-1.09, 6.29, 34.72], [-2.97, 6.55, 34.71], [-3.77, 5.73, 33.18], [-0.29, 7.11, 33.19], [-1.09, 6.3, 31.62], [-2.99, 6.49, 31.59], [-3.94, 5.59, 30.07], [-0.16, 7.14, 30.22], [4.13, 7.2, 46.62], [2.45, 7.67, 46.85], [1.61, 6.82, 45.44], [-1.33, 1.74, 45.41], [4.29, 7.36, 43.84], [2.41, 7.63, 43.86], [1.61, 6.83, 42.34], [-1.35, 1.72, 42.34], [4.29, 7.36, 40.82], [2.41, 7.63, 40.82], [1.6, 6.82, 39.3], [-1.35, 1.72, 39.3], [4.29, 7.36, 37.78], [2.41, 7.63, 37.78], [1.6, 6.82, 36.26], [-1.35, 1.72, 36.26], [4.29, 7.36, 34.75], [2.41, 7.63, 34.76], [1.59, 6.81, 33.26], [-1.34, 1.72, 33.26], [4.29, 7.37, 31.73], [2.43, 7.63, 31.79], [1.64, 6.76, 30.33], [-1.42, 1.85, 30.32], [0.91, 3.98, 46.62], [-0.77, 4.45, 46.85], [-1.62, 3.6, 45.44], [1.9, 4.96, 45.41], [1.07, 4.13, 43.84], [-0.82, 4.4, 43.86], [-1.62, 3.6, 42.34], [1.88, 4.95, 42.34], [1.07, 4.14, 40.82], [-0.81, 4.41, 40.82], [-1.62, 3.6, 39.3], [1.87, 4.94, 39.3], [1.07, 4.14, 37.78], [-0.81, 4.41, 37.78], [-1.62, 3.6, 36.26], [1.87, 4.94, 36.26], [1.07, 4.13, 34.75], [-0.81, 4.41, 34.74], [-1.61, 3.61, 33.22], [1.88, 4.95, 33.26], [1.1, 4.15, 31.72], [-0.77, 4.46, 31.71], [-1.67, 3.65, 30.29], [1.99, 4.95, 30.27]], "relaxed_positions_A": [[3.25, 3.26, 7.27], [-2.42, 5.81, 6.91], [-3.04, 3.17, 7.33], [2.31, 5.37, 7.5], [-1.88, 7.77, 7.78], [-4.46, 5.19, 7.63], [4.33, 7.51, 7.6], [-0.01, 0.05, 7.73], [0.21, 6.35, 7.66], [1.32, 1.99, 7.89], [-1.2, 10.93, 7.89], [1.33, 8.43, 7.89], [-0.84, 4.19, 7.34], [0.03, 9.65, 9.41], [3.51, 4.94, 9.47], [-3.45, 8.02, 9.53], [0.0, 3.24, 9.33], [-3.1, 4.89, 9.51], [3.01, 7.95, 9.5], [-1.2, 10.89, 10.97], [1.19, 2.03, 10.95], [-1.25, 4.44, 10.9], [1.23, 8.42, 10.98], [-6.44, 6.45, 11.14], [-0.01, 6.42, 11.11], [-1.98, 7.68, 11.29], [1.99, 5.21, 11.25], [4.48, 7.67, 11.28], [-4.46, 5.21, 11.3], [3.22, 6.45, 12.77], [1.66, 3.43, 12.77], [-1.66, 9.47, 12.77], [-3.22, 6.45, 12.77], [1.66, 9.87, 12.77], [-1.66, 3.02, 12.77], [1.98, 5.2, 14.29], [-1.98, 7.69, 14.29], [-4.46, 5.2, 14.29], [4.46, 7.69, 14.29], [0.0, 0.0, 14.43], [0.0, 6.45, 14.43], [1.25, 1.98, 14.57], [-1.25, 10.91, 14.57], [1.25, 8.43, 14.57], [-1.25, 4.46, 14.57], [0.0, 9.67, 16.08], [3.43, 4.79, 16.08], [-3.43, 8.11, 16.08], [0.0, 3.22, 16.08], [-3.02, 4.79, 16.08], [3.02, 8.11, 16.08], [-1.25, 10.91, 17.6], [1.25, 1.98, 17.6], [-1.25, 4.46, 17.6], [1.25, 8.43, 17.6], [0.0, 0.0, 17.74], [0.0, 6.45, 17.74], [-1.98, 7.69, 17.88], [1.98, 5.2, 17.88], [4.46, 7.69, 17.88], [-4.46, 5.2, 17.88], [3.22, 6.45, 19.39], [1.66, 3.43, 19.39], [-1.66, 9.47, 19.39], [-3.22, 6.45, 19.39], [1.66, 9.87, 19.39], [-1.66, 3.02, 19.39], [1.98, 5.2, 20.91], [-1.98, 7.69, 20.91], [-4.46, 5.2, 20.91], [4.46, 7.69, 20.91], [0.0, 0.0, 21.04], [0.0, 6.45, 21.04], [1.25, 1.98, 21.18], [-1.25, 10.91, 21.18], [1.25, 8.43, 21.18], [-1.25, 4.46, 21.18], [0.0, 9.67, 22.7], [3.43, 4.79, 22.7], [-3.43, 8.11, 22.7], [0.0, 3.22, 22.7], [-3.02, 4.79, 22.7], [3.02, 8.11, 22.7], [-1.27, 10.88, 24.26], [1.23, 1.9, 24.11], [-1.27, 4.44, 24.26], [1.23, 8.45, 24.25], [0.0, 12.84, 24.32], [-0.05, 6.47, 24.28], [-2.01, 7.7, 24.52], [1.91, 5.21, 24.34], [4.52, 7.73, 24.46], [-4.48, 5.12, 24.53], [3.24, 6.38, 25.84], [1.49, 3.42, 25.78], [-1.66, 9.44, 26.1], [-3.17, 6.34, 26.03], [1.61, 9.84, 26.14], [-1.63, 2.93, 26.13], [1.82, 5.25, 27.18], [-1.84, 7.55, 27.43], [-4.35, 5.2, 27.68], [4.48, 7.43, 27.43], [-0.0, 12.7, 27.94], [0.14, 6.46, 28.18], [1.17, 1.76, 27.41], [-1.28, 10.84, 28.46], [1.14, 8.59, 28.08], [-1.17, 4.41, 28.28], [-3.42, 8.39, 28.75], [1.04, 3.52, 28.9], [3.25, 8.46, 29.02], [-0.17, 11.51, 46.66], [4.6, 5.53, 46.89], [3.75, 4.68, 45.48], [-5.63, 6.05, 45.45], [-0.01, 11.66, 43.88], [4.55, 5.48, 43.91], [3.75, 4.68, 42.38], [-5.65, 6.03, 42.38], [-0.01, 11.67, 40.86], [4.55, 5.49, 40.86], [3.75, 4.68, 39.34], [-5.66, 6.03, 39.34], [-0.01, 11.67, 37.82], [4.55, 5.49, 37.82], [3.75, 4.68, 36.3], [-5.66, 6.03, 36.3], [-0.01, 11.67, 34.75], [4.56, 5.49, 34.76], [3.75, 4.68, 33.24], [-5.65, 6.03, 33.21], [-0.03, 11.7, 31.65], [4.57, 5.51, 31.68], [3.76, 4.53, 30.27], [-5.66, 6.21, 30.18], [-3.39, 8.28, 46.66], [1.37, 2.3, 46.89], [0.53, 1.46, 45.48], [-2.41, 9.27, 45.45], [-3.24, 8.44, 43.88], [1.33, 2.26, 43.91], [0.53, 1.46, 42.38], [-2.43, 9.25, 42.38], [-3.24, 8.44, 40.86], [1.33, 2.26, 40.86], [0.52, 1.46, 39.34], [-2.43, 9.25, 39.34], [-3.24, 8.44, 37.82], [1.33, 2.26, 37.82], [0.52, 1.46, 36.3], [-2.43, 9.25, 36.3], [-3.24, 8.44, 34.78], [1.33, 2.26, 34.79], [0.52, 1.46, 33.28], [-2.44, 9.24, 33.26], [-3.27, 8.38, 31.75], [1.32, 2.28, 31.8], [0.44, 1.61, 30.25], [-2.38, 9.18, 30.37], [1.98, 9.36, 46.66], [0.3, 9.83, 46.89], [-0.55, 8.98, 45.48], [-3.48, 3.9, 45.45], [2.14, 9.51, 43.88], [0.25, 9.78, 43.91], [-0.55, 8.98, 42.38], [-3.5, 3.88, 42.38], [2.14, 9.52, 40.86], [0.26, 9.79, 40.86], [-0.55, 8.98, 39.34], [-3.51, 3.88, 39.34], [2.14, 9.52, 37.82], [0.26, 9.79, 37.82], [-0.55, 8.98, 36.3], [-3.51, 3.88, 36.3], [2.14, 9.52, 34.78], [0.25, 9.79, 34.76], [-0.56, 8.99, 33.22], [-3.5, 3.86, 33.28], [2.13, 9.51, 31.76], [0.27, 9.83, 31.67], [-0.57, 8.96, 30.21], [-3.48, 3.83, 30.34], [-1.24, 6.13, 46.66], [-2.93, 6.6, 46.89], [-3.77, 5.76, 45.48], [-0.26, 7.12, 45.45], [-1.09, 6.29, 43.88], [-2.97, 6.56, 43.91], [-3.77, 5.76, 42.38], [-0.28, 7.1, 42.38], [-1.09, 6.29, 40.86], [-2.97, 6.56, 40.86], [-3.77, 5.76, 39.34], [-0.28, 7.1, 39.34], [-1.09, 6.29, 37.82], [-2.97, 6.56, 37.82], [-3.77, 5.76, 36.3], [-0.28, 7.1, 36.3], [-1.09, 6.3, 34.76], [-2.97, 6.56, 34.75], [-3.78, 5.73, 33.21], [-0.3, 7.12, 33.22], [-1.09, 6.31, 31.66], [-2.99, 6.5, 31.62], [-3.91, 5.61, 30.11], [-0.16, 7.15, 30.25], [4.13, 7.21, 46.66], [2.45, 7.68, 46.89], [1.6, 6.83, 45.48], [-1.33, 1.75, 45.45], [4.28, 7.37, 43.88], [2.4, 7.63, 43.91], [1.6, 6.83, 42.38], [-1.35, 1.73, 42.38], [4.28, 7.37, 40.86], [2.4, 7.64, 40.86], [1.6, 6.83, 39.34], [-1.36, 1.73, 39.34], [4.28, 7.37, 37.82], [2.4, 7.64, 37.82], [1.6, 6.83, 36.3], [-1.36, 1.73, 36.3], [4.28, 7.37, 34.78], [2.4, 7.64, 34.79], [1.58, 6.82, 33.29], [-1.35, 1.73, 33.28], [4.29, 7.38, 31.74], [2.43, 7.64, 31.8], [1.63, 6.76, 30.35], [-1.41, 1.86, 30.32], [0.9, 3.98, 46.66], [-0.78, 4.45, 46.89], [-1.62, 3.61, 45.48], [1.89, 4.97, 45.45], [1.06, 4.14, 43.88], [-0.82, 4.41, 43.91], [-1.62, 3.61, 42.38], [1.87, 4.95, 42.38], [1.06, 4.14, 40.86], [-0.82, 4.41, 40.86], [-1.63, 3.61, 39.34], [1.87, 4.95, 39.34], [1.06, 4.14, 37.82], [-0.82, 4.41, 37.82], [-1.63, 3.61, 36.3], [1.87, 4.95, 36.3], [1.06, 4.14, 34.79], [-0.81, 4.42, 34.77], [-1.62, 3.61, 33.25], [1.87, 4.96, 33.29], [1.1, 4.16, 31.76], [-0.76, 4.47, 31.74], [-1.66, 3.66, 30.33], [1.97, 4.94, 30.29]], "largest_force_eV_per_A": 0.019}, "notes_on_the_results": {"warnings": ["The joined cell has next to no gap in r²SCAN, so the offsets depend on how the states there are filled."]}, "run_times": ["structure search with the learned potential PET-MAD and D3 (256 atoms): 994 s on 16 vCPUs (AMD EPYC).", "r²SCAN+rVV10 potentials and edges of a bulk crystal in our DFT code, 2 runs (2 to 16 atoms): 6 to 8 s each on 16 vCPUs (Intel Xeon).", "HSE06 band edges of a bulk crystal in our DFT code, 2 runs (2 to 16 atoms): 8 to 10 s each on 16 vCPUs (AMD EPYC, Intel Xeon).", "r²SCAN+rVV10 relaxation of a slab in our DFT code, 3 runs (112 to 256 atoms): 79 to 708 s each on 16 vCPUs (AMD EPYC, Intel Xeon).", "r²SCAN+rVV10 single point of a slab in our DFT code, 3 runs (112 to 256 atoms): 78 to 205 s each on 16 vCPUs (AMD EPYC, Intel Xeon)."]}